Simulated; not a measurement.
{"formula": "Sr2P3", "space_group": "Pnna", "property": "orbital make-up of the electronic states", "method": {"name": "r²SCAN, with Löwdin's projections of the states", "program": "our DFT code", "known_error": "In our tests on 61 crystals, our DFT code and VASP agreed within 0.05 eV on a centre and 1 point on a share nine times in ten, but another choice of orbitals often changes a share by 10 to 60% of itself, and typically moves a centre by 0.1 eV, or by 0.3 for an early metal's d and 0.7 for a metal's p."}, "notes": ["Our DFT code projects the states on free atoms' orbitals, made orthogonal by Löwdin's method, and our own script averages over energy, so counts and shares are approximate.", "A shell's centre is the mean energy of the middle 80% of its filled states, over all its element's atoms, and its marks are the means around their 10% and 90% points. Its count includes its share of the bonds, so a formally empty shell has one too.", "Energies are from the Fermi level, and states are counted down to −17 eV. A shell may have gaps between its marks, so its centre is a mean and needn't be a level. Weight in a distant band can pull a mark far out, and the centre too.", "Densities of states are of both spins, and are converged to about 5%, except beside narrow peaks and in dips. Those at the Fermi level are averaged over about 0.1 eV, so beside a steep edge they take in its tail.", "The rest of the states lies in shells that aren't named, such as most elements' outer s, or in no orbital, as between the atoms. Most metals' empty p shells aren't projected on, so their neighbours' counts and shares take in part of that weight.", "The empty d shell of Sr is projected on for the shares, and not for the counts.", "The d shell of Sr is wide enough to take in part of the neighbours' states, so its weight at the Fermi level can be too high."], "values": {"filled_shells": {"P 3p": {"electrons_per_atom": 4.0, "centre_eV": -3.43, "lower_mark_eV": -7.0, "upper_mark_eV": -1.3}}, "states_at_the_fermi_level_per_eV_per_atom": 0.3, "mean_states_per_eV_per_atom_in_ranges_from_the_fermi_level": {"−1.5 to 0 eV": 0.24, "−0.3 to 0 eV": 0.33, "0 to 0.3 eV": 0.37, "0 to 1.5 eV": 0.39}, "shares_at_the_fermi_level_percent": {"P 3p": 59, "Sr 4d": 25, "the rest": 17}, "states_at_the_fermi_level_per_eV_per_atom_of_its_element": {"Sr 4d": 0.19, "P 3p": 0.29}}, "structure": {"cell": {"a": 13.704, "b": 5.99, "c": 5.995}, "sites": [["Sr", "4c", 0.25, 0, 0.0078], ["Sr", "4d", -0.0011, 0.25, 0.25], ["P", "4d", 0.4066, 0.25, 0.25], ["P", "8e", 0.1702, 0.0202, 0.5192]], "relaxed_in": "r²SCAN", "starting_structure": "a guess, made by putting other elements into another crystal's structure, and relaxing or resizing it with learned potentials"}, "ground_state": {"method": "r²SCAN", "program": "our DFT code", "energy_above_hull_meV_per_atom": 132, "magnetic_order": "none"}, "notes_on_the_results": {"notes": ["Within 1.5 eV of the Fermi level the density of states, per eV and atom and averaged over about 0.1 eV, is highest (0.93) at the lower end of that range. Within 1.5 eV of the Fermi level it is lowest (0.034) at −1.00 eV.", "The remaining notes are on the crystal's structure and ground state.", "Another structure of this formula, one built by analogy with a form of Sr₂Sb₃, in space group P2_1/c, lies 99 meV per atom below the crystal."]}, "run_times": {"this_property": ["Our DFT code, r²SCAN single point with density of states, 2 runs (20 atoms, 108 k-points, 605-point k-mesh for the density of states): 46 to 47 s each on 16 vCPUs (AMD EPYC).", "Of these, the runs added for the analysis of the shells (methods run: r²SCAN) used 12 vCPU-minutes.", "Of these, the runs added for the analysis of the Fermi level (methods run: r²SCAN) used 13 vCPU-minutes.", "A calculation may also rest on runs that weren't added for it."]}}